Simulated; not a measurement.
{"subject": "Diffusion of Al in place of Si, with one Si vacancy, along the (011) twin boundary of NiSi (MnP type)", "series": ["Vacancies, alone or with a guest, diffusing along the (011) twin boundary of NiSi (MnP type), in which the moving element changes", "Diffusion of Al in place of Si, with one Si vacancy, along grain boundaries of NiSi (MnP type), in which the boundary changes"], "method": "Plane-wave PAW r²SCAN, at a cutoff of 480 eV, with no spin–orbit coupling, zero-point energy, tunnelling or entropy. The periodic cell has 160 sites and one defect, 8.3 Å from its images. Its size is fixed, as are the atoms at its second boundary, 14.4 Å away. The perfect crystal's cell has 96 sites, and meshes that are about as dense. A learned potential proposed the defect's forms and the hops between them, some of several atoms at once, within about 4.5 Å of the boundary. An optimiser of ours then relaxed on r²SCAN's forces the forms that might be lowest, and the forms and saddles of the lowest routes, aiming at 0.03 eV/Å, on 6 k-points and with a Gaussian smearing of 0.25 eV. Those runs had no spin. It passed by those of the host's hops that the potential, corrected by the case's DFT results, put about 0.3 eV or more under their route's top. Hops in which atoms pass from site to site in a ring round the cell, or that take an antisite about half its width from the rest of the defect, were left out. Each relaxed hop was traced from end to end, in steps that move no atom by more than about 1 Å, so a short one may have no points but its ends and its top. No frequencies were calculated. Each energy is a single point on 31 k-points, with a search for lower electronic states, extrapolated from a smearing of 0.15 eV. There the program solves a few k-points and interpolates to the rest, and the search's trials take a coarser mesh. The other methods are such single points on r²SCAN's deciding structures, on 31 k-points, scaled to their own volume of NiSi: PBEsol (360 eV, lengths × 0.9978) and RPBE (360 eV, lengths × 1.0162). Lengths, charges and moments are r²SCAN's. A route is a chain of hops that carries Al on without end, at least partly along the named direction, and its migration barrier is its highest point over that defect's lowest form. A guest and its vacancy or extra atom travel together, within about half the cell's width, so routes on which they part are left out. Of the host's atoms only Si was sent from site to site, so forms and routes with antisites weren't sought, though any that turned up count. They could raise or lower the barrier. Each migration barrier counts from the lowest state in its own cell, so where the boundary binds the mover it can have a higher one than the crystal and still carry more.", "known_errors": "In random cases without a gap, a second search, twice as hard and on another potential, changed the easiest direction's value by 0.03 eV on average (2% of the mean value), and by over 0.1 eV in 4 of 32, and the other direction's by 0.02 eV on average (1% of the mean value), and by over 0.1 eV in 3 of 32. In tests, mostly of metals' grain boundaries, a new search in a cell of about twice the area changed the easiest direction's value by 0.15 eV on average (8% of the mean value), and by over 0.1 eV in 7 of 12, and the other direction's by 0.13 eV on average (6% of the mean value), and by over 0.1 eV in 3 of 11. One ordered boundary or interface at 0 K isn't a real one, which is more disordered and has many routes. ", "lab_check": "Too few measurements could be compared to pass or fail our migration barriers in conducting compounds. The mean error of r²SCAN was 1.56 eV for 3 loosely measured activation energies of guests in films of TiN (205% of their size, with all of ours too high). Such measurements disagree widely, and a film may have open gaps between its grains.", "clean_boundary": {"method": "r²SCAN", "crystal": "MnP type", "disorientation_deg": 62.13, "energy_J_m2": 0.279, "excess_volume_A": 0.04, "work_of_separation_J_m2": 3.16, "roomiest_hole_radius_A": 1.95, "roomiest_hole_radius_in_the_bulk_A": 1.93, "repeat_in_coincidence_cells": 1, "found_by": "A search of 854 trials on interatomic potentials, ranked by the learned PET-MAD, varied the grains' slide, the boundary's number of atoms and its repeat, at the crystal's composition. r²SCAN relaxed the lowest candidates, and this is the lowest of those that ended soundly, or the simplest that ties with it."}, "in_the_perfect_crystal": [{"defect": "Al in place of Si, with one Si vacancy", "searched": {"PET-MAD": {"starts": 53, "forms": 34, "paths": 247}, "r²SCAN": {"forms": 21, "paths": 2, "further_tops_looked_at": 9}}, "forms": [{"form": "A", "Al": {"neighbours_A": {"Ni": [2.37, 2.37, 2.38, 2.43, 2.44, 2.47], "Si": [2.68, 2.68]}, "next_atom_beyond_those_A": 3.06, "Voronoi_volume_A3": 13.1, "from_the_nearest_Si_site_A": 0.11, "Bader_charge_e": 1.99}, "emptiest_Si_site_before_it_was_emptied": {"neighbours_A": {"Ni": [2.26, 2.31, 2.31, 2.36, 2.39, 2.39], "Si": [2.65, 2.65]}, "next_atom_beyond_those_A": 3.16, "Voronoi_volume_A3": 12.3}, "nearest_atom_to_that_site_now_A": 2.25, "Al_to_that_A": 5.16, "over_the_lowest_form_eV": {"r²SCAN": 0.0}}, {"form": "B", "Al": {"neighbours_A": {"Ni": [2.36, 2.38, 2.38, 2.43, 2.45, 2.48], "Si": [2.68, 2.69]}, "next_atom_beyond_those_A": 3.04, "Voronoi_volume_A3": 13.1, "from_the_nearest_Si_site_A": 0.13, "Bader_charge_e": 1.99}, "emptiest_Si_site_before_it_was_emptied": {"neighbours_A": {"Ni": [2.26, 2.31, 2.31, 2.36, 2.39, 2.39], "Si": [2.65, 2.65]}, "next_atom_beyond_those_A": 3.16, "Voronoi_volume_A3": 12.3}, "nearest_atom_to_that_site_now_A": 2.24, "Al_to_that_A": 4.53, "over_the_lowest_form_eV": {"r²SCAN": 0.02}}, {"form": "C", "Al": {"neighbours_A": {"Ni": [2.37, 2.37, 2.37, 2.43, 2.43, 2.46], "Si": [2.67, 2.68]}, "next_atom_beyond_those_A": 3.05, "Voronoi_volume_A3": 13.1, "from_the_nearest_Si_site_A": 0.09, "Bader_charge_e": 1.99}, "emptiest_Si_site_before_it_was_emptied": {"neighbours_A": {"Ni": [2.26, 2.31, 2.31, 2.36, 2.39, 2.39], "Si": [2.65, 2.65]}, "next_atom_beyond_those_A": 3.16, "Voronoi_volume_A3": 12.3}, "nearest_atom_to_that_site_now_A": 2.24, "Al_to_that_A": 5.83, "over_the_lowest_form_eV": {"r²SCAN": 0.05}}, {"form": "D", "Al": {"neighbours_A": {"Ni": [2.33, 2.4, 2.4, 2.42, 2.45, 2.58], "Si": [2.6]}, "next_atom_beyond_those_A": 2.93, "Voronoi_volume_A3": 14.2, "from_the_nearest_Si_site_A": 0.19, "Bader_charge_e": 1.94}, "emptiest_Si_site_before_it_was_emptied": {"neighbours_A": {"Ni": [2.26, 2.31, 2.31, 2.36, 2.39, 2.39], "Si": [2.65, 2.65]}, "next_atom_beyond_those_A": 3.16, "Voronoi_volume_A3": 12.3}, "nearest_atom_to_that_site_now_A": 2.25, "Al_to_that_A": 2.47, "over_the_lowest_form_eV": {"r²SCAN": 0.09}}, {"form": "E", "Al": {"neighbours_A": {"Ni": [2.35, 2.38, 2.39, 2.43, 2.43, 2.46], "Si": [2.66, 2.67]}, "next_atom_beyond_those_A": 3.07, "Voronoi_volume_A3": 13.1, "from_the_nearest_Si_site_A": 0.06, "Bader_charge_e": 1.99}, "emptiest_Si_site_before_it_was_emptied": {"neighbours_A": {"Ni": [2.26, 2.31, 2.31, 2.36, 2.39, 2.39], "Si": [2.65, 2.65]}, "next_atom_beyond_those_A": 3.16, "Voronoi_volume_A3": 12.3}, "nearest_atom_to_that_site_now_A": 2.26, "Al_to_that_A": 3.38, "over_the_lowest_form_eV": {"r²SCAN": 0.13}}, {"form": "F", "Al": {"neighbours_A": {"Ni": [2.36, 2.37, 2.37, 2.39, 2.46, 2.48], "Si": [2.62, 2.68]}, "next_atom_beyond_those_A": 3.03, "Voronoi_volume_A3": 12.9, "from_the_nearest_Si_site_A": 0.11, "Bader_charge_e": 2.0}, "emptiest_Si_site_before_it_was_emptied": {"neighbours_A": {"Ni": [2.26, 2.31, 2.31, 2.36, 2.39, 2.39], "Si": [2.65, 2.65]}, "next_atom_beyond_those_A": 3.16, "Voronoi_volume_A3": 12.3}, "nearest_atom_to_that_site_now_A": 2.26, "Al_to_that_A": 3.32, "over_the_lowest_form_eV": {"r²SCAN": 0.14}}], "main_hops": [{"hop": 1, "between_forms": ["D", "D"], "atoms_that_move_A": [["Al", 2.3]], "Al_at_the_top": {"neighbours_A": {"Ni": [2.21, 2.21]}, "next_atom_beyond_those_A": 2.67, "Voronoi_volume_A3": 15.1, "Bader_charge_e": 1.87}, "top_over_its_two_ends_eV": {"r²SCAN": [0.54, 0.54]}, "top_over_the_lowest_form_eV": {"r²SCAN": 0.63}}, {"hop": 2, "between_forms": ["E", "F"], "atoms_that_move_A": [["Si", 3.2]], "Si_at_the_top": {"neighbours_A": {"Ni": [2.16, 2.17, 2.19, 2.32], "Si": [2.29], "Al": [2.55]}, "next_atom_beyond_those_A": 2.88, "Voronoi_volume_A3": 12.9, "Bader_charge_e": 0.3}, "top_over_its_two_ends_eV": {"r²SCAN": [1.31, 1.3]}, "top_over_the_lowest_form_eV": {"r²SCAN": 1.44}}], "lowest_route_in_any_direction": {"hops_in_a_repeat": 14, "repeat_A": 3.35, "highest_hop": 2, "migration_barrier_eV": {"r²SCAN": 1.44, "PBEsol": 1.53, "RPBE": 1.34}}}], "at_the_boundary": [{"defect": "Al in place of Si, with one Si vacancy", "searched": {"PET-MAD": {"starts": 89, "forms": 140, "paths": 1434}, "r²SCAN": {"forms": 47, "paths": 18, "further_tops_looked_at": 73}}, "forms": [{"form": "A", "Al": {"height_A": 1.06, "neighbours_A": {"Ni": [2.38, 2.39, 2.39, 2.41, 2.45, 2.47], "Si": [2.68, 2.7]}, "next_atom_beyond_those_A": 3.0, "Voronoi_volume_A3": 13.1, "from_the_nearest_Si_site_A": 0.12, "Bader_charge_e": 1.99}, "emptiest_Si_site_before_it_was_emptied": {"height_A": 3.84, "neighbours_A": {"Ni": [2.26, 2.29, 2.31, 2.36, 2.38, 2.38], "Si": [2.65, 2.69]}, "next_atom_beyond_those_A": 3.14, "Voronoi_volume_A3": 12.4}, "nearest_atom_to_that_site_now_A": 1.89, "Al_to_that_A": 5.42, "over_the_lowest_form_eV": {"r²SCAN": 0.0}}, {"form": "B", "Al": {"height_A": 1.75, "neighbours_A": {"Ni": [2.34, 2.37, 2.4, 2.41, 2.51, 2.52], "Si": [2.63, 2.78]}, "next_atom_beyond_those_A": 3.0, "Voronoi_volume_A3": 13.3, "from_the_nearest_Si_site_A": 0.26, "Bader_charge_e": 1.97}, "emptiest_Si_site_before_it_was_emptied": {"height_A": 1.96, "neighbours_A": {"Ni": [2.22, 2.24, 2.3, 2.34, 2.38, 2.52], "Si": [2.61, 2.69]}, "next_atom_beyond_those_A": 3.15, "Voronoi_volume_A3": 12.2}, "nearest_atom_to_that_site_now_A": 1.89, "Al_to_that_A": 4.18, "over_the_lowest_form_eV": {"r²SCAN": 0.03}}, {"form": "C", "Al": {"height_A": 0.96, "neighbours_A": {"Ni": [2.37, 2.38, 2.38, 2.42, 2.45, 2.46], "Si": [2.67, 2.68]}, "next_atom_beyond_those_A": 3.05, "Voronoi_volume_A3": 13.1, "from_the_nearest_Si_site_A": 0.17, "Bader_charge_e": 1.99}, "emptiest_Si_site_before_it_was_emptied": {"height_A": 3.84, "neighbours_A": {"Ni": [2.26, 2.29, 2.31, 2.36, 2.38, 2.38], "Si": [2.65, 2.69]}, "next_atom_beyond_those_A": 3.14, "Voronoi_volume_A3": 12.4}, "nearest_atom_to_that_site_now_A": 1.88, "Al_to_that_A": 5.64, "over_the_lowest_form_eV": {"r²SCAN": 0.04}}, {"form": "D", "Al": {"height_A": 0.97, "neighbours_A": {"Ni": [2.38, 2.39, 2.4, 2.41, 2.43, 2.48], "Si": [2.59, 2.66]}, "next_atom_beyond_those_A": 3.11, "Voronoi_volume_A3": 13.1, "from_the_nearest_Si_site_A": 0.03, "Bader_charge_e": 1.96}, "emptiest_Si_site_before_it_was_emptied": {"height_A": 1.96, "neighbours_A": {"Ni": [2.22, 2.24, 2.3, 2.34, 2.38, 2.52], "Si": [2.61, 2.69]}, "next_atom_beyond_those_A": 3.15, "Voronoi_volume_A3": 12.2}, "nearest_atom_to_that_site_now_A": 2.07, "Al_to_that_A": 3.46, "over_the_lowest_form_eV": {"r²SCAN": 0.2}}, {"form": "E", "Al": {"height_A": 0.98, "neighbours_A": {"Ni": [2.34, 2.39, 2.41, 2.42, 2.44, 2.44], "Si": [2.59, 2.64]}, "next_atom_beyond_those_A": 3.09, "Voronoi_volume_A3": 13.1, "from_the_nearest_Si_site_A": 0.12, "Bader_charge_e": 1.99}, "emptiest_Si_site_before_it_was_emptied": {"height_A": 0.95, "neighbours_A": {"Ni": [2.31, 2.32, 2.33, 2.34, 2.36, 2.38], "Si": [2.59, 2.61]}, "next_atom_beyond_those_A": 3.15, "Voronoi_volume_A3": 12.4}, "nearest_atom_to_that_site_now_A": 2.17, "Al_to_that_A": 4.47, "over_the_lowest_form_eV": {"r²SCAN": 0.52}}, {"form": "F", "Al": {"height_A": 0.97, "neighbours_A": {"Ni": [2.36, 2.37, 2.39, 2.43, 2.44, 2.49], "Si": [2.61, 2.65]}, "next_atom_beyond_those_A": 3.0, "Voronoi_volume_A3": 13.2, "from_the_nearest_Si_site_A": 0.03, "Bader_charge_e": 1.97}, "emptiest_Si_site_before_it_was_emptied": {"height_A": 0.95, "neighbours_A": {"Ni": [2.31, 2.32, 2.33, 2.34, 2.36, 2.38], "Si": [2.59, 2.61]}, "next_atom_beyond_those_A": 3.15, "Voronoi_volume_A3": 12.4}, "nearest_atom_to_that_site_now_A": 2.25, "Al_to_that_A": 3.34, "over_the_lowest_form_eV": {"r²SCAN": 0.57}}, {"form": "G", "Al": {"height_A": 1.0, "neighbours_A": {"Ni": [2.37, 2.39, 2.4, 2.41, 2.41, 2.44], "Si": [2.59, 2.62]}, "next_atom_beyond_those_A": 3.14, "Voronoi_volume_A3": 13.1, "from_the_nearest_Si_site_A": 0.08, "Bader_charge_e": 1.98}, "emptiest_Si_site_before_it_was_emptied": {"height_A": 0.95, "neighbours_A": {"Ni": [2.31, 2.32, 2.33, 2.34, 2.36, 2.38], "Si": [2.59, 2.61]}, "next_atom_beyond_those_A": 3.15, "Voronoi_volume_A3": 12.4}, "nearest_atom_to_that_site_now_A": 2.27, "Al_to_that_A": 3.29, "over_the_lowest_form_eV": {"r²SCAN": 0.62}}], "main_hops": [{"hop": 1, "between_forms": ["F", "G"], "atoms_that_move_A": [["Al", 3.29]], "Al_at_the_top": {"height_A": 1.32, "neighbours_A": {"Ni": [2.28, 2.29, 2.29, 2.59, 2.7, 2.8, 2.93], "Si": [2.54, 2.58, 2.71]}, "next_atom_beyond_those_A": 3.37, "Voronoi_volume_A3": 13.8, "Bader_charge_e": 1.96}, "top_over_its_two_ends_eV": {"r²SCAN": [0.72, 0.67]}, "top_over_the_lowest_form_eV": {"r²SCAN": 1.29}}, {"hop": 2, "between_forms": ["E", "F"], "atoms_that_move_A": [["Si", 2.23]], "Si_at_the_top": {"height_A": 0.24, "neighbours_A": {"Ni": [2.13, 2.16]}, "next_atom_beyond_those_A": 2.47, "Voronoi_volume_A3": 14.3, "Bader_charge_e": 0.59}, "top_over_its_two_ends_eV": {"r²SCAN": [0.81, 0.75]}, "top_over_the_lowest_form_eV": {"r²SCAN": 1.33}}, {"hop": 3, "between_forms": ["one that isn't listed", "G"], "atoms_that_move_A": [["Si", 2.24]], "Si_at_the_top": {"height_A": 0.23, "neighbours_A": {"Ni": [2.13, 2.18]}, "next_atom_beyond_those_A": 2.48, "Voronoi_volume_A3": 14.3, "Bader_charge_e": 0.57}, "top_over_the_lowest_form_eV": {"r²SCAN": 1.34}}, {"hop": 4, "between_forms": ["D", "E"], "atoms_that_move_A": [["Si", 2.43]], "Si_at_the_top": {"height_A": 1.31, "neighbours_A": {"Ni": [2.15, 2.16]}, "next_atom_beyond_those_A": 2.4, "Voronoi_volume_A3": 13.9, "Bader_charge_e": 0.64}, "top_over_its_two_ends_eV": {"r²SCAN": [1.21, 0.89]}, "top_over_the_lowest_form_eV": {"r²SCAN": 1.4}}], "lowest_route_along_[100]": {"hops_in_a_repeat": 42, "repeat_A": {"[100]": 5.11, "[01-1]": 6.5}, "highest_hop": 4, "migration_barrier_eV": {"r²SCAN": 1.4, "PBEsol": 1.35, "RPBE": 1.25}}, "lowest_route_along_[01-1]": {"hops_in_a_repeat": 42, "repeat_A": {"[100]": 5.11, "[01-1]": 6.5}, "highest_hop": 4, "migration_barrier_eV": {"r²SCAN": 1.4, "PBEsol": 1.35, "RPBE": 1.25}}}], "result": {"in the perfect crystal": {"migration_barrier_eV": {"r²SCAN": 1.44, "PBEsol": 1.53, "RPBE": 1.34}}, "along [100]": {"migration_barrier_eV": {"r²SCAN": 1.4, "PBEsol": 1.35, "RPBE": 1.25}}, "along [01-1]": {"migration_barrier_eV": {"r²SCAN": 1.4, "PBEsol": 1.35, "RPBE": 1.25}}, "segregation_energy_eV_negative_if_bound": {"r²SCAN": -0.28, "PBEsol": -0.32, "RPBE": -0.26}, "easiest_top_over_the_lowest_state_in_the_perfect_crystal_eV": {"r²SCAN": 1.12, "PBEsol": 1.04, "RPBE": 0.99}, "easiest_direction_less_the_perfect_crystal_eV": {"r²SCAN": -0.04, "PBEsol": -0.18, "RPBE": -0.09}, "agreement": "In PBEsol and RPBE the migration barrier is lower along the boundary. In r²SCAN the difference is within 0.05 eV of zero. They span 0.14 eV, or 78% of the largest.", "with_the_segregation_energy_counted": {"about": "That difference plus the segregation energy is the change in the activation energy of the flux that this defect carries, while it's dilute and in equilibrium with the perfect crystal. A strongly bound one soon fills its sites, and then gains less. Another defect may carry more.", "easiest_direction_less_the_perfect_crystal_eV": {"r²SCAN": -0.32, "PBEsol": -0.49, "RPBE": -0.35}, "agreement": "The methods agree on the sign. In r²SCAN, PBEsol and RPBE that flux has a lower activation energy along the boundary. They span 0.17 eV, or 35% of the largest."}, "log10_rates": {"about": "The common logarithm of (kT/h) exp(−E/kT), per second, with that migration barrier as E. The prefactor is assumed, and entropies and correlation are left out, so it may be off by a few powers of ten. It's for a defect that is already there.", "at_100_C": {"easiest direction": {"r²SCAN": -6.0, "PBEsol": -5.3, "RPBE": -4.0, "spread": 2.0}, "perfect crystal": {"r²SCAN": -6.6, "PBEsol": -7.8, "RPBE": -5.2, "spread": 2.6}}, "at_400_C": {"easiest direction": {"r²SCAN": 2.7, "PBEsol": 3.0, "RPBE": 3.8, "spread": 1.1}, "perfect crystal": {"r²SCAN": 2.4, "PBEsol": 1.7, "RPBE": 3.1, "spread": 1.4}}}}, "structures": {"of": "Al in place of Si, with one Si vacancy, at the boundary, relaxed in r²SCAN", "cell_A": [[5.111, 6.4961, 0.0], [-5.111, 6.4961, 0.0], [0.0, 0.0, 28.746]], "boundary_at_z_A": 14.37, "symbols": "Ni Ni Ni Ni Ni Ni Ni Ni Si Si Si Si Si Si Si Si Si Si Si Si Si Si Si Si Ni Ni Ni Ni Ni Ni Ni Ni Ni Ni Ni Ni Ni Ni Ni Ni Ni Ni Ni Ni Ni Ni Ni Ni Ni Ni Ni Ni Ni Ni Ni Ni Ni Ni Ni Ni Ni Ni Ni Ni Ni Ni Ni Ni Ni Ni Ni Ni Ni Ni Ni Ni Ni Ni Ni Ni Ni Ni Ni Ni Ni Ni Ni Ni Ni Ni Ni Ni Ni Ni Ni Ni Si Si Si Si Si Si Si Si Si Si Si Si Si Si Si Si Si Si Si Si Si Si Si Si Si Si Si Si Si Si Si Si Si Si Si Si Si Si Si Si Si Si Si Si Si Si Si Si Si Si Si Si Si Si Si Si Si Si Si Si Si Si Al", "lowest_form_A": [[1.28, 5.98, 0.0], [3.83, 2.73, 0.0], [3.83, 5.33, 0.0], [1.28, 2.09, 0.0], [1.28, 12.48, 0.0], [3.83, 9.23, 0.0], [3.83, 11.83, 0.0], [1.28, 8.58, 0.0], [4.71, 0.76, 0.95], [0.4, 4.01, 0.95], [2.26, 5.54, 1.96], [2.85, 2.29, 1.96], [4.82, 2.29, 26.79], [0.29, 5.54, 26.79], [2.96, 0.76, 27.8], [2.15, 4.01, 27.8], [4.71, 7.26, 0.95], [0.4, 10.51, 0.95], [2.26, 12.04, 1.96], [2.85, 8.79, 1.96], [4.82, 8.79, 26.79], [0.29, 12.04, 26.79], [2.96, 7.26, 27.8], [2.15, 10.51, 27.8], [1.22, 0.97, 2.7], [3.89, 4.22, 2.7], [3.8, 0.42, 3.07], [1.32, 3.67, 3.07], [3.88, 5.98, 5.6], [1.25, 2.71, 5.62], [3.78, 2.18, 5.97], [1.35, 5.43, 5.97], [1.25, 4.4, 8.63], [3.89, 1.14, 8.49], [1.31, 0.49, 8.74], [3.82, 3.72, 8.68], [1.14, 5.63, 11.14], [3.82, 2.38, 11.28], [3.82, 6.16, 11.64], [1.25, 2.96, 11.74], [3.83, 0.64, 14.18], [1.18, 3.82, 14.29], [1.29, 1.22, 14.53], [3.8, 4.44, 14.55], [3.86, 5.48, 17.05], [1.22, 2.24, 17.03], [1.3, 6.06, 17.41], [3.78, 2.8, 17.39], [1.23, 0.53, 19.93], [3.86, 3.78, 19.92], [1.3, 4.36, 20.27], [3.78, 1.12, 20.27], [3.86, 2.09, 22.8], [1.23, 5.34, 22.8], [3.79, 5.92, 23.14], [1.31, 2.68, 23.14], [3.87, 0.41, 25.67], [1.24, 3.66, 25.67], [1.33, 0.96, 26.04], [3.77, 4.21, 26.05], [1.22, 7.47, 2.7], [3.9, 10.71, 2.7], [3.8, 6.92, 3.07], [1.32, 10.17, 3.07], [3.87, 12.47, 5.59], [1.25, 9.22, 5.6], [3.8, 8.67, 6.0], [1.34, 11.92, 5.96], [1.28, 10.88, 8.67], [3.86, 7.63, 8.66], [1.28, 6.98, 8.69], [3.85, 10.2, 8.7], [1.16, 12.07, 11.3], [3.9, 8.88, 11.29], [3.73, 12.62, 11.68], [1.3, 9.39, 11.71], [3.88, 7.15, 14.17], [1.22, 10.39, 14.18], [1.27, 7.74, 14.49], [3.76, 10.98, 14.53], [3.85, 11.97, 17.04], [1.22, 8.72, 17.05], [1.3, 12.55, 17.38], [3.77, 9.29, 17.4], [1.22, 7.03, 19.93], [3.85, 10.28, 19.93], [1.3, 10.86, 20.27], [3.78, 7.61, 20.27], [3.86, 8.59, 22.8], [1.23, 11.84, 22.8], [3.79, 12.42, 23.14], [1.3, 9.17, 23.14], [3.87, 6.9, 25.67], [1.24, 10.15, 25.67], [1.33, 7.46, 26.04], [3.77, 10.7, 26.05], [0.36, 5.61, 3.87], [4.76, 2.36, 3.87], [2.91, 4.04, 4.81], [2.2, 0.79, 4.81], [4.83, 4.1, 6.72], [0.31, 0.84, 6.77], [2.96, 5.69, 7.72], [2.15, 2.43, 7.75], [4.72, 5.7, 9.58], [0.48, 2.45, 9.65], [2.78, 4.26, 10.6], [0.4, 0.98, 12.38], [-0.34, 4.29, 12.48], [5.38, 0.98, 12.4], [2.87, 2.59, 13.36], [0.35, 5.79, 15.3], [4.72, 2.52, 15.3], [2.89, 0.92, 16.26], [2.18, 4.19, 16.28], [4.73, 0.86, 18.18], [0.33, 4.11, 18.18], [2.17, 2.48, 19.13], [2.9, 5.73, 19.14], [0.35, 2.42, 21.05], [4.74, 5.67, 21.05], [2.18, 0.79, 22.02], [2.91, 4.04, 22.01], [0.36, 0.73, 23.94], [4.74, 3.98, 23.94], [2.9, 2.34, 24.89], [2.2, 5.59, 24.89], [0.35, 12.1, 3.86], [4.76, 8.85, 3.88], [2.92, 10.53, 4.81], [2.22, 7.29, 4.8], [4.83, 10.6, 6.72], [0.32, 7.36, 6.69], [2.93, 12.18, 7.7], [2.16, 8.94, 7.73], [4.61, 12.27, 9.56], [0.36, 8.94, 9.61], [2.8, 10.79, 10.6], [2.27, 7.53, 10.62], [-0.39, 10.72, 12.44], [2.15, 12.34, 13.36], [2.91, 9.08, 13.39], [0.34, 12.27, 15.29], [4.69, 9.0, 15.31], [2.87, 7.39, 16.23], [2.17, 10.66, 16.27], [4.74, 7.36, 18.17], [0.35, 10.61, 18.18], [2.17, 8.97, 19.14], [2.9, 12.22, 19.13], [0.35, 8.91, 21.05], [4.73, 12.16, 21.05], [2.18, 7.29, 22.02], [2.91, 10.53, 22.02], [0.36, 7.22, 23.94], [4.74, 10.47, 23.94], [2.9, 8.83, 24.89], [2.2, 12.08, 24.89], [2.14, 5.76, 13.31]], "top_of_the_easiest_route_A": [[1.28, 5.98, 0.0], [3.83, 2.73, 0.0], [3.83, 5.33, 0.0], [1.28, 2.09, 0.0], [1.28, 12.48, 0.0], [3.83, 9.23, 0.0], [3.83, 11.83, 0.0], [1.28, 8.58, 0.0], [4.71, 0.76, 0.95], [0.4, 4.01, 0.95], [2.26, 5.54, 1.96], [2.85, 2.29, 1.96], [4.82, 2.29, 26.79], [0.29, 5.54, 26.79], [2.96, 0.76, 27.8], [2.15, 4.01, 27.8], [4.71, 7.26, 0.95], [0.4, 10.51, 0.95], [2.26, 12.04, 1.96], [2.85, 8.79, 1.96], [4.82, 8.79, 26.79], [0.29, 12.04, 26.79], [2.96, 7.26, 27.8], [2.15, 10.51, 27.8], [1.22, 0.96, 2.7], [3.89, 4.2, 2.7], [3.8, 0.41, 3.08], [1.31, 3.66, 3.08], [3.87, 5.9, 5.61], [1.24, 2.66, 5.61], [3.78, 2.07, 5.94], [1.32, 5.32, 5.95], [1.24, 4.32, 8.52], [3.86, 1.07, 8.46], [1.32, 0.48, 8.8], [3.79, 3.72, 8.81], [1.18, 5.92, 11.22], [3.89, 2.7, 11.36], [3.82, 5.38, 11.67], [1.33, 2.15, 11.76], [3.86, 0.39, 14.45], [1.18, 3.58, 14.44], [1.29, 1.02, 14.27], [3.9, 4.28, 14.47], [3.93, 5.56, 16.98], [1.16, 2.36, 17.06], [1.36, 6.11, 17.39], [3.79, 2.85, 17.45], [1.24, 0.62, 19.93], [3.87, 3.87, 19.93], [1.33, 4.47, 20.28], [3.81, 1.22, 20.23], [3.88, 2.16, 22.79], [1.24, 5.42, 22.8], [3.8, 5.99, 23.13], [1.32, 2.74, 23.14], [3.87, 0.43, 25.67], [1.24, 3.67, 25.67], [1.34, 0.97, 26.05], [3.77, 4.22, 26.05], [1.22, 7.45, 2.7], [3.89, 10.7, 2.7], [3.8, 6.9, 3.08], [1.31, 10.15, 3.08], [3.87, 12.4, 5.6], [1.24, 9.15, 5.6], [3.8, 8.57, 5.95], [1.31, 11.81, 5.94], [1.23, 10.8, 8.46], [3.87, 7.56, 8.48], [1.3, 6.96, 8.77], [3.79, 10.2, 8.79], [1.26, 12.44, 11.35], [3.85, 9.18, 11.3], [3.76, 11.91, 11.67], [1.33, 8.64, 11.68], [3.81, 6.85, 14.42], [1.34, 10.14, 14.48], [1.29, 7.58, 14.47], [3.8, 10.72, 14.52], [3.91, 12.12, 17.01], [1.35, 8.82, 16.97], [1.3, 12.63, 17.46], [3.8, 9.47, 17.63], [1.26, 7.11, 19.93], [3.87, 10.39, 20.0], [1.31, 10.96, 20.25], [3.8, 7.72, 20.25], [3.88, 8.67, 22.79], [1.23, 11.92, 22.79], [3.8, 12.49, 23.15], [1.32, 9.24, 23.14], [3.87, 6.92, 25.67], [1.24, 10.17, 25.67], [1.34, 7.47, 26.06], [3.77, 10.72, 26.05], [0.35, 5.58, 3.86], [4.76, 2.33, 3.85], [2.92, 3.96, 4.8], [2.19, 0.71, 4.8], [4.75, 4.01, 6.72], [0.36, 0.76, 6.72], [2.92, 5.61, 7.7], [2.18, 2.38, 7.7], [4.76, 5.66, 9.6], [0.38, 2.41, 9.63], [2.22, 4.0, 10.61], [2.89, 0.8, 10.57], [0.19, 4.04, 12.5], [4.86, 0.8, 12.49], [2.96, 2.4, 13.5], [0.43, 5.62, 15.33], [4.74, 2.37, 15.38], [2.74, 1.03, 16.28], [2.29, 4.22, 16.28], [4.84, 0.96, 18.15], [0.38, 4.26, 18.21], [2.17, 2.57, 19.12], [2.95, 5.83, 19.07], [0.38, 2.51, 21.05], [4.73, 5.76, 21.03], [2.21, 0.86, 22.0], [2.92, 4.11, 22.02], [0.37, 0.8, 23.94], [4.75, 4.04, 23.94], [2.91, 2.36, 24.88], [2.21, 5.61, 24.88], [0.34, 12.08, 3.85], [4.76, 8.83, 3.86], [2.92, 10.45, 4.8], [2.19, 7.21, 4.8], [4.76, 10.51, 6.73], [0.35, 7.27, 6.71], [2.91, 12.11, 7.68], [2.18, 8.85, 7.69], [4.7, 12.17, 9.56], [0.36, 8.9, 9.6], [2.2, 10.52, 10.55], [2.88, 7.23, 10.55], [0.3, 10.55, 12.51], [4.81, 7.29, 12.48], [2.21, 12.08, 13.47], [2.95, 8.83, 13.38], [0.42, 12.19, 15.32], [3.59, 8.59, 15.68], [2.27, 10.79, 16.42], [4.71, 7.45, 18.14], [0.32, 10.68, 18.17], [2.17, 9.07, 19.15], [2.95, 12.32, 19.13], [0.37, 9.01, 21.05], [4.75, 12.27, 21.06], [2.21, 7.36, 22.01], [2.91, 10.62, 22.04], [0.37, 7.29, 23.95], [4.75, 10.54, 23.94], [2.91, 8.86, 24.88], [2.2, 12.1, 24.89], [2.13, 5.58, 13.4]]}, "run_times": ["search for forms and paths on the learned potential PET-MAD (159 atoms): 6,979 s on 16 vCPUs (AMD EPYC).", "r²SCAN relaxations of forms, paths and saddles in the DFT code, 31 runs (159 atoms): 14 to 149 s each on one H100.", "force constants on the learned potential PET-MAD, from which DFT's optimiser starts, 24 runs (159 atoms): 57 to 223 s each on 8 vCPUs (AMD EPYC, Intel Xeon).", "search for forms and paths on the learned potential PET-MAD, 17 runs (95 to 159 atoms): 2 to 1,717 s each on 8 vCPUs (AMD EPYC, Intel Xeon).", "r²SCAN relaxations of forms, paths and saddles in the DFT code, 21 runs (95 to 159 atoms): 109 to 2,499 s each on 8 vCPUs (AMD EPYC, AMD EPYC 9755, Intel Xeon, Intel Xeon 6975P-C).", "r²SCAN single point, with a search for lower electronic states, in the DFT code, 11 runs (159 atoms): 44 to 55 s each on one H100.", "PBEsol stresses of the perfect crystal, for its lattice, in the DFT code (8 atoms): 54 s on 16 vCPUs (AMD EPYC).", "PBEsol single point, with a search for lower electronic states, in the DFT code, 3 runs (159 atoms): 21 to 26 s each on one H100.", "RPBE stresses of the perfect crystal, for its lattice, in the DFT code (8 atoms): 49 s on 16 vCPUs (AMD EPYC).", "RPBE single point, with a search for lower electronic states, in the DFT code, 4 runs (159 to 160 atoms): 20 to 25 s each on one H100.", "r²SCAN single point, with a search for lower electronic states, in the DFT code (160 atoms): 42 s on one H200.", "PBEsol single point, with a search for lower electronic states, in the DFT code (160 atoms): 29 s on one H200.", "r²SCAN single point, with a search for lower electronic states, in the DFT code, 9 runs (95 to 96 atoms): 413 to 704 s each on 8 vCPUs (AMD EPYC, AMD EPYC 9755).", "PBEsol single point, with a search for lower electronic states, in the DFT code, 4 runs (95 to 96 atoms): 172 to 268 s each on 8 vCPUs (AMD EPYC, AMD EPYC 9755).", "RPBE single point, with a search for lower electronic states, in the DFT code, 4 runs (95 to 96 atoms): 156 to 270 s each on 8 vCPUs (AMD EPYC, AMD EPYC 9755, Intel Xeon 6975P-C)."]}